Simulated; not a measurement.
{"property": "energy of slip along a plane", "host": "Ru", "host_structure": "hcp", "slip": "slip by 1/3[-1 2 -1 0] on (1 0 -1 0)", "condition": "−3% of normal strain", "series": ["The slip by 1/3[-1 2 -1 0] on (1 0 -1 0) in hcp Ru, by normal strain"], "definition": "It's the generalised stacking-fault energy: the excess over the perfect crystal, for each unit of area, as the crystal above a plane slips on that below. Its highest value is the unstable fault energy, and isn't a dislocation's Peierls barrier. On the straight path the atoms and the cell relax only along the normal. Its second half mirrors its first. On the free path they also relax sideways, at right angles to the vector. No atom relaxes along the vector, and the plane keeps its smallest cell, so a lower route may exist. The strain lies along the normal, with the plane's lattice held. Every functional's energy is at r²SCAN's constant normal stress, and counts the work done against that, which is most of the strain's effect, so their agreement on it says little.", "method": "r²SCAN, with plane waves and PAW, in a leaning periodic cell of 20 atoms with no vacuum, and one slip plane in its 23 Å. The learned potential PET-MAD mapped 121 shifts, up to 0.9 Å to either side of the straight path, in the unstrained neutral crystal. Its lowest route gave the free path's starts. The plane waves faded out smoothly about a cutoff of 450 eV, with Gaussian smearing of 0.2 eV, and energies are taken to zero width. It was relaxed on 17×11×2 k-points, and its energy is on 32×20×4. The DFT code's search for lower electronic states ran on each final structure, and included magnetic ones. PBEsol, RPBE and LDA repeated the highest points as single points on r²SCAN's structures, at 360, 360 and 360 eV. The structures were scaled by 0.996 for PBEsol, 1.011 for RPBE and 0.990 for LDA, which brings the pure host to that functional's own volume. There is no spin–orbit coupling, and no vibration or temperature. Neighbours are listed out to 3.22 Å, or to 1.22 times the nearest one's distance if that is more.", "known_errors": "The energy of slip hasn't been checked against measurements. Cells half as long again moved six curves' tops by 0.3% on average. A search on a wider grid, with about four times the points, found no lower unbroken path for any of 20 curves drawn at random. The effect of strain or of carriers hasn't been checked against measurements.", "geometry_r2SCAN": {"vector_in_the_printed_cells_ang": [-2.704, 0.0, 0.0], "its_length_ang": 2.704, "gap_between_the_atomic_planes_ang": 1.527}, "straight_path": {"highest_energy_mJ_per_m2": {"r2SCAN": 1606, "PBEsol": 1663, "RPBE": 1499, "LDA": 1704}, "agreement": "The methods agree on the sign. They span 205, or 13% of their mean size.", "its_share_of_the_vector": 0.46, "steepest_slope_r2SCAN_GPa": 22.91, "curve_r2SCAN": {"share_of_the_vector": [0.1, 0.2, 0.3, 0.4, 0.46, 0.5], "energy_mJ_per_m2": [290, 885, 1385, 1590, 1606, 1606], "restoring_stress_GPa": [19.21, 21.95, 13.25, 2.75, 0.13, 0.0], "expansion_along_the_normal_ang": [0.02, 0.08, 0.14, 0.18, 0.19, 0.19], "shortest_distance_across_the_plane_ang": ["Ru–Ru 2.55", "Ru–Ru 2.52", "Ru–Ru 2.51", "Ru–Ru 2.49", "Ru–Ru 2.48", "Ru–Ru 2.48"]}, "at_the_highest_point_r2SCAN": {"on_the_coarser_mesh_mJ_per_m2": 1598, "nearest_inequivalent_atoms": [{"element": "Ru", "height_ang": -5.4, "neighbours_ang": "2 Ru at 2.623, 4 Ru at 2.634, 2 Ru at 2.645, 2 Ru at 2.664, 2 Ru at 2.704", "bader_charge_e": 0.0}, {"element": "Ru", "height_ang": -3.87, "neighbours_ang": "2 Ru at 2.582, 2 Ru at 2.623, 4 Ru at 2.638, 2 Ru at 2.652, 2 Ru at 2.704", "bader_charge_e": 0.0}, {"element": "Ru", "height_ang": -3.11, "neighbours_ang": "2 Ru at 2.568, 4 Ru at 2.638, 4 Ru at 2.665, 2 Ru at 2.704", "bader_charge_e": 0.01}, {"element": "Ru", "height_ang": -1.67, "neighbours_ang": "1 Ru at 2.482, 2 Ru at 2.568, 2 Ru at 2.582, 4 Ru at 2.668, 2 Ru at 2.704", "bader_charge_e": 0.0}, {"element": "Ru", "height_ang": -0.81, "neighbours_ang": "1 Ru at 2.482, 6 Ru at 2.667, 2 Ru at 2.704, 2 Ru at 2.949, 2 Ru at 3.046", "bader_charge_e": 0.0}], "cell_ang": [[2.704, 0.0, 0.0], [0.0, 4.263, 0.0], [-1.244, 0.0, 22.909]], "atoms_ang": ["Ru 0.000 3.197 0.738", "Ru 1.352 1.066 1.482", "Ru 1.352 3.197 3.009", "Ru 0.000 1.066 3.754", "Ru 0.000 3.197 5.274", "Ru 1.352 1.066 6.027", "Ru 1.352 3.197 7.556", "Ru 0.000 1.066 8.322", "Ru 0.000 3.197 9.755", "Ru 1.352 1.066 10.621", "Ru 0.108 3.197 12.235", "Ru 1.460 1.066 13.100", "Ru 1.460 3.197 14.533", "Ru 0.108 1.066 15.299", "Ru 0.108 3.197 16.828", "Ru 1.460 1.066 17.581", "Ru 1.460 3.197 19.101", "Ru 0.108 1.066 19.846", "Ru 0.108 3.197 21.373", "Ru 1.460 1.066 22.117"]}}, "free_path": {"highest_energy_mJ_per_m2": {"r2SCAN": 1504, "PBEsol": 1572, "RPBE": 1400, "LDA": 1605}, "agreement": "The methods agree on the sign. They span 205, or 13% of their mean size.", "its_share_of_the_vector": 0.64, "curve_r2SCAN": {"share_of_the_vector": [0.1, 0.2, 0.3, 0.4, 0.5, 0.6, 0.64, 0.7, 0.8, 0.9], "energy_mJ_per_m2": [290, 885, 1385, 1453, 1348, 1453, 1504, 1385, 885, 290], "restoring_stress_GPa": [19.19, 21.95, 13.26, -5.91, 0.0, 5.91, 2.87, -13.26, -21.95, -19.19], "expansion_along_the_normal_ang": [0.02, 0.08, 0.14, 0.14, 0.13, 0.14, 0.14, 0.14, 0.08, 0.02], "move_to_the_side_ang": [0.0, 0.0, 0.0, 0.62, 0.71, 0.62, 0.5, 0.0, 0.0, 0.0], "shortest_distance_across_the_plane_ang": ["Ru–Ru 2.55", "Ru–Ru 2.52", "Ru–Ru 2.51", "Ru–Ru 2.52", "Ru–Ru 2.54", "Ru–Ru 2.52", "Ru–Ru 2.54", "Ru–Ru 2.51", "Ru–Ru 2.52", "Ru–Ru 2.55"]}, "at_the_highest_point_r2SCAN": {"on_the_coarser_mesh_mJ_per_m2": 1494, "nearest_inequivalent_atoms": [{"element": "Ru", "height_ang": -5.38, "neighbours_ang": "5 Ru at 2.631, 1 Ru at 2.635, 2 Ru at 2.640, 2 Ru at 2.654, 2 Ru at 2.704", "bader_charge_e": 0.0}, {"element": "Ru", "height_ang": -3.84, "neighbours_ang": "2 Ru at 2.601, 2 Ru at 2.622, 1 Ru at 2.629, 3 Ru at 2.638, 2 Ru at 2.659, 2 Ru at 2.704", "bader_charge_e": 0.0}, {"element": "Ru", "height_ang": -3.1, "neighbours_ang": "1 Ru at 2.594, 1 Ru at 2.599, 2 Ru at 2.622, 2 Ru at 2.629, 2 Ru at 2.639, 2 Ru at 2.654, 2 Ru at 2.704", "bader_charge_e": 0.0}, {"element": "Ru", "height_ang": -1.61, "neighbours_ang": "1 Ru at 2.539, 1 Ru at 2.594, 3 Ru at 2.600, 2 Ru at 2.629, 2 Ru at 2.650, 2 Ru at 2.704", "bader_charge_e": 0.0}, {"element": "Ru", "height_ang": -0.84, "neighbours_ang": "1 Ru at 2.538, 1 Ru at 2.544, 4 Ru at 2.629, 2 Ru at 2.650, 2 Ru at 2.704, 1 Ru at 2.919", "bader_charge_e": 0.0}, {"element": "Ru", "height_ang": 0.84, "neighbours_ang": "1 Ru at 2.539, 1 Ru at 2.544, 4 Ru at 2.628, 2 Ru at 2.650, 2 Ru at 2.704, 1 Ru at 2.919", "bader_charge_e": 0.0}], "cell_ang": [[2.704, 0.0, 0.0], [0.0, 4.263, 0.0], [0.974, -0.502, 22.859]], "atoms_ang": ["Ru 2.704 3.261 0.735", "Ru 1.352 1.130 1.479", "Ru 1.352 3.261 3.007", "Ru 2.704 1.130 3.751", "Ru 2.704 3.262 5.273", "Ru 1.352 1.128 6.019", "Ru 1.352 3.256 7.563", "Ru 2.704 1.136 8.302", "Ru 2.704 3.270 9.785", "Ru 1.352 1.125 10.557", "Ru 2.326 2.763 12.244", "Ru 0.974 0.618 13.015", "Ru 0.974 2.752 14.498", "Ru 2.326 0.632 15.237", "Ru 2.326 2.760 16.781", "Ru 0.974 0.626 17.527", "Ru 0.974 2.758 19.049", "Ru 2.326 0.627 19.793", "Ru 2.326 2.758 21.321", "Ru 0.974 0.627 22.065"]}}, "perfect_crystal_r2SCAN": {"space_group": "P6_3/mmc (194)", "unstrained_cell_to_which_the_indices_refer": {"a_ang": 2.704, "b_ang": 2.704, "c_ang": 4.263, "alpha": 90.0, "beta": 90.0, "gamma": 120.0}, "bulk_modulus_at_fixed_shape_and_sites_GPa": 338, "stress_xx_yy_zz_GPa_tension_positive": [-6.8, -6.0, -20.6], "atoms": [{"element": "Ru", "neighbours_ang": "2 Ru at 2.622, 4 Ru at 2.632, 4 Ru at 2.644, 2 Ru at 2.704", "bader_charge_e": 0.0}]}, "run_times": ["r²SCAN relaxation of the perfect crystal, in the DFT code (2 atoms): 19 s on 8 vCPUs (AMD EPYC).", "a search of paths of slip on the learned potential PET-MAD (12 atoms): 28 s on 16 vCPUs (Intel Xeon).", "r²SCAN single points of the perfect crystal, in the DFT code (20 atoms): 200 s on 8 vCPUs (AMD EPYC).", "r²SCAN relaxations and single points along a slip, in the DFT code, 2 runs (20 atoms): 325 to 1,545 s each on 16 vCPUs (AMD EPYC).", "r²SCAN relaxations and single points along a slip, in the DFT code, in which at least one calculation stopped for want of memory, 3 runs (20 atoms): 642 to 5,362 s each on 16 vCPUs (AMD EPYC).", "PBEsol search for the perfect crystal's volume, in the DFT code (2 atoms): 7 s on 8 vCPUs (AMD EPYC).", "PBEsol single points on r²SCAN's structures, in the DFT code (20 atoms): 254 s on 32 vCPUs (AMD EPYC).", "RPBE search for the perfect crystal's volume, in the DFT code (2 atoms): 9 s on 8 vCPUs (AMD EPYC).", "RPBE single points on r²SCAN's structures, in the DFT code (20 atoms): 45 s on one H200.", "LDA search for the perfect crystal's volume, in the DFT code (2 atoms): 7 s on 8 vCPUs (AMD EPYC).", "LDA single points on r²SCAN's structures, in the DFT code (20 atoms): 226 s on 32 vCPUs (AMD EPYC)."]}